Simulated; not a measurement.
{"formula": "SrAl2P2", "space_group": "P6_3/mmc", "property": "effective masses", "method": {"name": "r²SCAN without spin–orbit coupling or phonons, as the bare bands' conductivity masses, averaged over each edge's carriers at 300 K", "program": "The DFT code and BoltzTraP2 26.3.1"}, "notes": ["A carrier's mass is the harmonic mean over directions.", "The distance to the next band is the least at one k-point, among the states within 0.1 eV of the edge."], "caution": "Some of these results are doubtful; see the notes after them.", "values": {"electron_mass_mₑ": 0.38, "electron_masses_by_direction_mₑ": {"in the ab plane": 0.26, "along c": 3.8}, "electron_density_of_states_mass_mₑ": 1.5, "effective_density_of_conduction_states_at_300_K_per_cm3": 4.8e+19, "conduction_bottom_at": "M", "distance_to_the_next_conduction_band_eV": 0.0, "hole_mass_mₑ": 0.25, "hole_masses_by_direction_mₑ": {"in the ab plane": 0.59, "along c": 0.11}, "hole_density_of_states_mass_mₑ": 0.33, "effective_density_of_valence_states_at_300_K_per_cm3": 4.7e+18, "valence_top_at": "Γ", "distance_to_the_next_valence_band_eV": 1.38}, "structure": {"cell": {"a": 3.903, "c": 17.29}, "sites": [["Sr", "2a", 0, 0, 0], ["Al", "4f", "1/3", "2/3", 0.1752], ["P", "4f", "1/3", "2/3", 0.6193]], "relaxed_in": "r²SCAN", "starting_structure": "a guess, made by putting other elements into another crystal's structure, and relaxing or resizing it with learned potentials"}, "ground_state": {"method": "r²SCAN", "program": "dft", "energy_above_hull_meV_per_atom": 52, "magnetic_order": "none"}, "notes_on_the_results": {"notes": ["The gap of these bands, 0.40 eV, is well under HSE06's with spin–orbit coupling, 0.68, so a light band's mass is probably too light.", "The remaining notes are on the crystal's structure and ground state.", "In r²SCAN, a gap as narrow as this crystal's is often half the real one, or less."], "on_the_method": {"known_error": "These bands' gap is far from HSE06's, which our tests don't cover, and a light band's mass can then be off by a factor of two or more."}}, "run_times": {"this_property": ["r²SCAN single point with band energies (10 atoms, 128 k-points, bands at 32 k-points): 10 s on 4 vCPUs (AMD EPYC).", "r²SCAN single point with band energies, 5 runs (10 atoms, 128 k-points): from 5 s (bands at 123 k-points) to 11 s (bands at 320 k-points) on 16 vCPUs (AMD EPYC), summing to 38 s.", "BoltzTraP2, band interpolation and Boltzmann transport (10 atoms, 3 bands, 414 irreducible k-points): 22 s on 4 vCPUs (Intel Xeon).", "Together these used 12 vCPU-minutes."]}}